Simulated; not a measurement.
{"formula": "AgBi3O2(PO4)2", "space_group": "P1", "property": "surface energy and band edges", "of": {"face": "(1 0 0)", "terminations": ["half a plane of O, with O at 0.38 Å beneath it as cut", "half a plane of O, with O at 0.52 Å beneath it as cut"]}, "method": {"name": "r²SCAN on a slab", "program": "dft"}, "notes": ["The cut leaves half of one plane on each side, and a face that ends in a whole plane can have very different values.", "The cut breaks 11.4 Bi–O (2.23 to 2.57 Å) and 2.3 Ag–O (2.55 Å) bonds per nm², for the two new faces together.", "The slab's two sides differ, so its energy and stress are their means, and any pair of numbers is in the order of the terminations.", "The slab is bare and stoichiometric. A learned potential (PET-OMat) chose its cut.", "The values leave out spin–orbit coupling.", "The remaining notes are on the crystal's structure and ground state.", "r²SCAN puts Cu's and Ag's filled d levels too high, so such a compound's gap is typically 0.8 to 1.5 eV too narrow, and can close.", "With spin–orbit coupling a gap in r²SCAN is usually too narrow, so it needn't be nearer the real one than the gap without."], "caution": "Some of these results are doubtful; see the notes after them.", "structure": {"cell": {"a": 5.673, "b": 6.636, "c": 6.885, "alpha": 105.64, "beta": 109.56, "gamma": 99.34}, "sites": [["Ag", "1a", 0, 0, 0], ["Bi", "1a", 0.18, 0.5857, 0.072], ["Bi", "1a", 0.4304, 0.1922, 0.7336], ["Bi", "1a", 0.7499, 0.4104, 0.327], ["P", "1a", 0.3911, 0.6506, 0.6555], ["P", "1a", 0.8098, 0.9665, 0.4295], ["O", "1a", 0.2112, 0.6411, 0.4251], ["O", "1a", 0.2132, 0.5123, 0.7303], ["O", "1a", 0.3527, 0.3189, 0.064], ["O", "1a", 0.5036, 0.8876, 0.8157], ["O", "1a", 0.5965, 0.0818, 0.4408], ["O", "1a", 0.6054, 0.5406, 0.6436], ["O", "1a", 0.6696, 0.7254, 0.2754], ["O", "1a", 0.8249, 0.3502, 0.0138], ["O", "1a", 0.9751, 0.0839, 0.3334], ["O", "1a", 0.9912, 0.9746, 0.6555]], "relaxed_in": "r²SCAN", "starting_structure": "a guess, made by putting other elements into another crystal's structure, and relaxing or resizing it with learned potentials", "slab": {"atoms": 48, "thickness_A": 15.4, "surface_cell": {"a": 6.64, "b": 6.89, "gamma": 105.6}}}, "values": {"mean_surface_energy_J_per_m2": null, "ionisation_energy_eV": null, "electron_affinity_eV": null}, "ground_state": {"method": "r²SCAN", "program": "dft", "energy_above_hull_meV_per_atom": 5, "magnetic_order": "none"}, "notes_on_the_results": {"notes": ["As cut, the slab has an electric field inside, from a polar cut or from charge that passes between its sides, and it wasn't relaxed. Another termination of this face needn't have one. Such a field tilts a slab's levels, and makes its energy depend on its thickness. So its figures are unreliable, and none is given as a value."], "on_the_method": {"known_error": "None applies, since it gives no value."}}, "run_times": {"this_property": ["The learned potential PET-OMat, first guess at the structure, which DFT may not use (16 atoms): 11 s on 4 vCPUs (AMD EPYC).", "The learned potential PET-OMat, screening and relaxations of candidate slabs, 5 runs (at most 128 atoms): from 2.2 min (1 face) to 12 min (16 faces) on 16 vCPUs, summing to 23 min.", "r²SCAN single point, 18 runs: from 6 s (32 atoms, 24 k-points) to 7.3 min (96 atoms, 40 k-points, cell with vacuum) on 16 vCPUs, summing to 29 min.", "r²SCAN single point, 6 runs: from 25 s (16 atoms, 48 k-points) to 33 s (16 atoms, 64 k-points) on 4 vCPUs (Intel Xeon), summing to 2.9 min.", "r²SCAN relaxation in a fixed cell, 2 runs (9 k-points, cell with vacuum): 47 s (32 atoms, 10 steps) and 71 s (48 atoms, 9 steps) on 16 vCPUs (Intel Xeon).", "r²SCAN single point with band energies (48 atoms, 16 k-points, bands at 29 k-points, cell with vacuum): 90 s on 16 vCPUs (Intel Xeon).", "r²SCAN single point with band energies, 2 runs (16 atoms, bands at 1 k-point): 22 s (48 k-points) and 23 s (36 k-points) on 4 vCPUs (Intel Xeon).", "HSE06 single point with band energies (16 atoms, 48 k-points, bands at 3 k-points): 52 s on 16 vCPUs (Intel Xeon).", "HSE06 single point (32 atoms, 6 k-points, cell with vacuum): 27 s on 16 vCPUs (AMD EPYC).", "Together these used 15 vCPU-hours.", "These runs were for 7 cuts of its faces together."]}}